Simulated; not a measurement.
{"formula": "CuAsBr", "space_group": "R-3m", "property": "Bader charges", "method": {"name": "r²SCAN+rVV10, with Bader's analysis of the density", "program": "our DFT code", "known_error": "In our tests on over 100 crystals, our DFT code's and VASP's mean charges of an element differed by 0.01 e in the median, and by about 0.3 e at most, in perchlorates, where our DFT code's match a calculation with all the electrons."}, "notes": ["A Bader charge is not an oxidation state: in a salt it's usually smaller, and in an alloy it also counts how the atoms share the space.", "Our own script averages the atoms' charges, and gives any maximum of the density on a bond between two like atoms of a non-metal or metalloid to those atoms.", "Electrons between the atoms, as in an electride, count as an atom's unless the density has a maximum there.", "The remaining notes are on the crystal's structure and ground state.", "r²SCAN+rVV10 puts Cu's and Ag's filled d levels too high, so such a compound's gap is typically 1 to 2 eV too narrow, and can close."], "values": {"mean_charges_e": {"Cu": 0.49, "As": 0.0, "Br": -0.49}, "mean_basin_volumes_Å3": {"Cu": 14.7, "As": 23.4, "Br": 30.4}}, "structure": {"cell": {"a": 3.783, "c": 33.184}, "sites": [["Cu", "6c", 0, 0, 0.0786], ["As", "6c", 0, 0, 0.1471], ["Br", "6c", 0, 0, 0.3806]], "relaxed_in": "r²SCAN+rVV10", "starting_structure": "a guess, made by putting other elements into another crystal's structure, and relaxing or resizing it with learned potentials"}, "ground_state": {"method": "r²SCAN+rVV10", "program": "our DFT code", "energy_above_hull_meV_per_atom": 0, "magnetic_order": "none"}, "notes_on_the_results": {"notes": ["The remaining notes are on the crystal's structure and ground state.", "The crystal's relaxation began in space group C2/m with 6 atoms in the primitive cell, and ended within 0.03 Å of the higher symmetry of space group R-3m."]}, "run_times": {"this_property": ["Our DFT code, r²SCAN+rVV10 single point with Bader charges (6 atoms, 676 k-points): 13 s on 16 vCPUs (Intel Xeon)."]}}